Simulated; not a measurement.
{"formula": "LaRu2RhB2", "space_group": "Cmmm", "property": "plasma frequency and Fermi velocity", "method": {"name": "r²SCAN", "program": "The DFT code and BoltzTraP2 26.3.1", "known_error": "In our tests on 28 metals, its plasma frequencies missed the measured ones by 13% in the median and were mostly too high, most of all in the magnets Fe and FeSn, at 1.7 and 2.6 times the measured."}, "notes": ["BoltzTraP2 interpolated the bands from 1054 irreducible k-points. The sums over the Fermi surface are at 300 K, without spin–orbit coupling. The plasma frequency is Drude's, unscreened. All electrons are taken to have one mean free path λ, which isn't calculated. Correlations that make electrons heavier are left out."], "structure": {"cell": {"a": 5.639, "b": 9.587, "c": 3.008}, "sites": [["La", "2a", 0, 0, 0], ["Ru", "4f", 0.25, 0.25, 0.5], ["Rh", "2c", 0.5, 0, 0.5], ["B", "4i", 0, 0.3269, 0]], "relaxed_in": "r²SCAN", "starting_structure": "a guess, made by putting other elements into another crystal's structure, and relaxing or resizing it with learned potentials"}, "values": {"plasma_frequency_eV": 4.28, "rms_fermi_velocity_1e5_m_per_s": 4.46, "resistivity_times_mean_free_path_1e-16_ohm_m2": 13.1, "lowest_plasma_frequency_eV": 3.63, "highest_plasma_frequency_eV": 5.24, "resistivity_times_mean_free_path_along_best_axis_1e-16_ohm_m2": 9.15, "resistivity_times_mean_free_path_along_worst_axis_1e-16_ohm_m2": 17.4}, "ground_state": {"method": "r²SCAN", "program": "dft", "energy_above_hull_meV_per_atom": 28, "magnetic_order": "none"}, "notes_on_the_results": {"notes": ["The plasma frequency is 5.24 eV along c, 3.78 along a and 3.63 along b, with a root mean square of 4.28. On their own k-mesh, these sums have 0.48 states per eV and atom at the Fermi level.", "The resistivity times λ is 9.15 × 10⁻¹⁶ Ω m² along c, 16.1 along a and 17.4 along b, with a harmonic mean of 13.1."]}, "run_times": {"this_property": ["r²SCAN single point with band energies, 3 runs (6 atoms, 528 k-points): from 17 s (bands at 160 k-points) to 23 s (bands at 320 k-points) on 4 vCPUs (AMD EPYC), summing to 62 s.", "r²SCAN single point with band energies, 2 runs (6 atoms, 528 k-points): 8 s (bands at 413 k-points) and 11 s (bands at 1,054 k-points) on 16 vCPUs (AMD EPYC).", "BoltzTraP2, band interpolation and Boltzmann transport, 3 runs (6 atoms, 6 bands): from 6 s (160 irreducible k-points) to 11 s (1,054 irreducible k-points) on 4 vCPUs (Intel Xeon), summing to 24 s.", "Together these used 11 vCPU-minutes."]}}